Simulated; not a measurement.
{"series": "The (110) films of RuAl (CsCl type), with N on the upper face", "what_changes": "the thickness", "about": "These values are gathered from the members' own records, and the series may have further members that aren't given here. A pair of members is compared in the methods that have both. The methods disagree on it if two put it in opposite orders, each by more than any stated margin, and it's otherwise too close to tell if one is within that margin. Signs are counted likewise. A percentage is null where the mean size is within the margin. Agreement between methods doesn't show that they're right.", "quantities": [{"quantity": "the ballistic conductance per area along [001], in 1/(fΩ m²)", "methods_and_checks": ["Plane-wave DFT in VASP, for perfect, free-standing cuts through the crystal, relaxed in r²SCAN, and scaled to each other method's lattice. The cover has one atom in each repeat of the bare film, or 7.9 per nm². It's perfectly ordered, so it changes the bands but scatters nothing. Its atoms lie 3.0 Å apart, in rows that are 4.2 Å apart and run at 0° to [001] and 90° to [1-10]. Sizes are nominal. The ballistic conductance counts the open channels at 300 K, and isn't a resistivity. It hasn't been checked against measurements."], "members": [{"member": "0.63 nm, of Al3Ru3N", "r²SCAN": 0.745, "PBEsol": 0.818, "RPBE": 0.763}, {"member": "1.05 nm, of Al5Ru5N", "note": "It has moments in r²SCAN, unlike the bulk in these runs. r²SCAN tends to overestimate a metal's moments, so they may be too large or spurious. The methods differ by over half on the largest moment, which is part of their spread.", "r²SCAN": 0.883, "PBEsol": 0.904, "RPBE": 0.875}, {"member": "1.90 nm, of Al9Ru9N", "note": "It has moments in r²SCAN, unlike the bulk in these runs. r²SCAN tends to overestimate a metal's moments, so they may be too large or spurious. Only r²SCAN's values are of a state with spin, as the other methods' final runs have none, which is part of their spread. In r²SCAN its moments gain under 5 meV, and weren't checked on denser k-points, so the state with no spin may be as low. In r²SCAN two starts ended in different states of the spins. Of the bare film. The methods differ by over half on the largest moment, which is part of their spread.", "r²SCAN": 1.02, "PBEsol": 1.05, "RPBE": 1.02}, {"member": "2.95 nm, of Al14Ru14N", "note": "It has moments in r²SCAN, unlike the bulk in these runs. r²SCAN tends to overestimate a metal's moments, so they may be too large or spurious. The methods differ by over half on the largest moment, which is part of their spread.", "r²SCAN": 1.08, "PBEsol": 1.1, "RPBE": 1.06}], "agreement": {"margin": 0.04, "all methods": {"on_each_member's_sign": {"agree": 4, "disagree": 0}, "on_each_pair's_order": {"agree": 5, "disagree": 0, "too_close_to_tell": 1}}, "PBEsol against r²SCAN": {"on_each_member's_sign": {"agree": 4, "disagree": 0}, "on_each_pair's_order": {"agree": 6, "disagree": 0}, "mean_difference": 0.036, "mean_absolute_difference_as_percent_of_the_mean_size": 3.9, "mean_absolute_difference_in_changes_between_members_as_percent_of_their_mean_size": 14.7}, "RPBE against r²SCAN": {"on_each_member's_sign": {"agree": 4, "disagree": 0}, "on_each_pair's_order": {"agree": 5, "disagree": 0, "too_close_to_tell": 1}, "mean_difference": -0.0025, "mean_absolute_difference_as_percent_of_the_mean_size": 1.2, "mean_absolute_difference_in_changes_between_members_as_percent_of_their_mean_size": 10.7}}}, {"quantity": "the ballistic conductance per area along [1-10], in 1/(fΩ m²)", "methods_and_checks": ["Plane-wave DFT in VASP, for perfect, free-standing cuts through the crystal, relaxed in r²SCAN, and scaled to each other method's lattice. The cover has one atom in each repeat of the bare film, or 7.9 per nm². It's perfectly ordered, so it changes the bands but scatters nothing. Its atoms lie 3.0 Å apart, in rows that are 4.2 Å apart and run at 0° to [001] and 90° to [1-10]. Sizes are nominal. The ballistic conductance counts the open channels at 300 K, and isn't a resistivity. It hasn't been checked against measurements."], "members": [{"member": "0.63 nm, of Al3Ru3N", "r²SCAN": 0.399, "PBEsol": 0.426, "RPBE": 0.409}, {"member": "1.05 nm, of Al5Ru5N", "note": "It has moments in r²SCAN, unlike the bulk in these runs. r²SCAN tends to overestimate a metal's moments, so they may be too large or spurious. The methods differ by over half on the largest moment, which is part of their spread.", "r²SCAN": 0.533, "PBEsol": 0.537, "RPBE": 0.536}, {"member": "1.90 nm, of Al9Ru9N", "note": "It has moments in r²SCAN, unlike the bulk in these runs. r²SCAN tends to overestimate a metal's moments, so they may be too large or spurious. Only r²SCAN's values are of a state with spin, as the other methods' final runs have none, which is part of their spread. In r²SCAN its moments gain under 5 meV, and weren't checked on denser k-points, so the state with no spin may be as low. In r²SCAN two starts ended in different states of the spins. Of the bare film. The methods differ by over half on the largest moment, which is part of their spread.", "r²SCAN": 0.728, "PBEsol": 0.724, "RPBE": 0.708}, {"member": "2.95 nm, of Al14Ru14N", "note": "It has moments in r²SCAN, unlike the bulk in these runs. r²SCAN tends to overestimate a metal's moments, so they may be too large or spurious. The methods differ by over half on the largest moment, which is part of their spread.", "r²SCAN": 0.773, "PBEsol": 0.774, "RPBE": 0.756}], "agreement": {"margin": 0.04, "all methods": {"on_each_member's_sign": {"agree": 4, "disagree": 0}, "on_each_pair's_order": {"agree": 6, "disagree": 0}}, "PBEsol against r²SCAN": {"on_each_member's_sign": {"agree": 4, "disagree": 0}, "on_each_pair's_order": {"agree": 6, "disagree": 0}, "mean_difference": 0.007, "mean_absolute_difference_as_percent_of_the_mean_size": 1.5, "mean_absolute_difference_in_changes_between_members_as_percent_of_their_mean_size": 7.3}, "RPBE against r²SCAN": {"on_each_member's_sign": {"agree": 4, "disagree": 0}, "on_each_pair's_order": {"agree": 6, "disagree": 0}, "mean_difference": -0.006, "mean_absolute_difference_as_percent_of_the_mean_size": 2.1, "mean_absolute_difference_in_changes_between_members_as_percent_of_their_mean_size": 8.4}}}, {"quantity": "the adsorption energy over half a molecule, in eV", "methods_and_checks": ["Plane-wave DFT in VASP, for perfect, free-standing cuts through the crystal, relaxed in r²SCAN, and scaled to each other method's lattice. The cover has one atom in each repeat of the bare film, or 7.9 per nm². It's perfectly ordered, so it changes the bands but scatters nothing. Its atoms lie 3.0 Å apart, in rows that are 4.2 Å apart and run at 0° to [001] and 90° to [1-10]. Sizes are nominal. The ballistic conductance counts the open channels at 300 K, and isn't a resistivity. It hasn't been checked against measurements."], "members": [{"member": "0.63 nm, of Al3Ru3N", "r²SCAN": -0.15, "PBEsol": -0.29, "RPBE": 0.19}, {"member": "1.05 nm, of Al5Ru5N", "note": "It has moments in r²SCAN, unlike the bulk in these runs. r²SCAN tends to overestimate a metal's moments, so they may be too large or spurious. The methods differ by over half on the largest moment, which is part of their spread.", "r²SCAN": -0.18, "PBEsol": -0.33, "RPBE": 0.15}, {"member": "1.90 nm, of Al9Ru9N", "note": "It has moments in r²SCAN, unlike the bulk in these runs. r²SCAN tends to overestimate a metal's moments, so they may be too large or spurious. Only r²SCAN's values are of a state with spin, as the other methods' final runs have none, which is part of their spread. In r²SCAN its moments gain under 5 meV, and weren't checked on denser k-points, so the state with no spin may be as low. In r²SCAN two starts ended in different states of the spins. Of the bare film. The methods differ by over half on the largest moment, which is part of their spread.", "r²SCAN": -0.17, "PBEsol": -0.32, "RPBE": 0.17}, {"member": "2.95 nm, of Al14Ru14N", "note": "It has moments in r²SCAN, unlike the bulk in these runs. r²SCAN tends to overestimate a metal's moments, so they may be too large or spurious. The methods differ by over half on the largest moment, which is part of their spread.", "r²SCAN": -0.17, "PBEsol": -0.31, "RPBE": 0.17}], "agreement": {"margin": 0.03, "all methods": {"on_each_member's_sign": {"agree": 0, "disagree": 4}, "on_each_pair's_order": {"agree": 0, "disagree": 0, "too_close_to_tell": 6}}, "PBEsol against r²SCAN": {"on_each_member's_sign": {"agree": 4, "disagree": 0}, "on_each_pair's_order": {"agree": 0, "disagree": 0, "too_close_to_tell": 6}, "mean_difference": -0.145, "mean_absolute_difference_as_percent_of_the_mean_size": 86.6, "mean_absolute_difference_in_changes_between_members_as_percent_of_their_mean_size": null}, "RPBE against r²SCAN": {"on_each_member's_sign": {"agree": 0, "disagree": 4}, "on_each_pair's_order": {"agree": 0, "disagree": 0, "too_close_to_tell": 6}, "mean_difference": 0.338, "mean_absolute_difference_as_percent_of_the_mean_size": 201.5, "mean_absolute_difference_in_changes_between_members_as_percent_of_their_mean_size": null}}}]}